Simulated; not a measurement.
{"formula": "CmSI", "space_group": "R-3m", "property": "Bader charges", "method": {"name": "r²SCAN+rVV10, with Bader's analysis of the density", "program": "our DFT code", "known_error": "In our tests on over 100 crystals, our DFT code's and VASP's mean charges of an element differed by 0.01 e in the median, and by about 0.3 e at most, in perchlorates, where our DFT code's match a calculation with all the electrons."}, "notes": ["A Bader charge is not an oxidation state: in a salt it's usually smaller, and in an alloy it also counts how the atoms share the space.", "Our own script averages the atoms' charges, and gives any maximum of the density on a bond between two like atoms of a non-metal or metalloid to those atoms.", "The values leave out spin–orbit coupling.", "The remaining notes are on the crystal's structure and ground state.", "Nearly all the compounds of Cm from which the hull is built are copies of like elements' compounds, so a missing competing phase is likelier than usual.", "The gap in r²SCAN+rVV10 is typically 20 to 30% too narrow, by our tests.", "With spin–orbit coupling a gap in r²SCAN+rVV10 is usually too narrow, so it needn't be nearer the real one than the gap without.", "r²SCAN+rVV10 can choose the wrong magnetic order, or give one to a crystal that really has none."], "values": {"mean_charges_e": {"Cm": 1.84, "S": -1.21, "I": -0.63}, "mean_basin_volumes_Å3": {"Cm": 20.4, "S": 27.5, "I": 49.1}}, "structure": {"cell": {"a": 4.546, "c": 32.693}, "sites": [["Cm", "6c", 0, 0, 0.1118], ["S", "6c", 0, 0, 0.1981], ["I", "6c", 0, 0, 0.3841]], "relaxed_in": "r²SCAN+rVV10", "starting_structure": "a guess, made by putting other elements into another crystal's structure, with its cell estimated from like compounds, by learned potentials and a fit to DFT's volumes"}, "ground_state": {"method": "r²SCAN+rVV10", "program": "our DFT code", "energy_above_hull_meV_per_atom": 0, "magnetic_order": "antiferromagnetic"}, "run_times": {"this_property": ["Our DFT code, r²SCAN+rVV10 single point with Bader charges (12 atoms, 128 k-points, spin-polarised): 54 s on 16 vCPUs (Intel Xeon)."]}}